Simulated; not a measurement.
{"material": "Fm-3m YSb(100) on P2₁ HfZrO₄(001) [ferroelectric hafnia (100)]", "family": "metals on semiconductors and insulators", "design": {"substrate": "HfZrO4 P2_1", "film": "YSb", "fit": 1}, "method": "One abrupt interface between two stoichiometric slabs in vacuum, at 0 K, with the film strained to the substrate. Indices are on the axes of each space group's standard setting. Each crystal was relaxed beforehand in r²SCAN+rVV10 in VASP. The learned potential PET-MAD ranked its faces and endings, and with D3 chose the arrangement, and but for magnetic metals and some other magnets set the film's thinning and inner displacements and each slab's far face, which DFT holds as they are. r²SCAN+rVV10 in our DFT code (PAW, 480 eV, dipole correction) relaxed up to 6 Å on each side of the interface, and the same atoms of each slab alone, for up to three pairs of endings. The values are those of the pair with the highest work of separation less the cost of its two cuts, which is the potential's less what the bare slabs gain in DFT. Band edges are those of the unstrained bulk crystals in HSE06, plus any spin–orbit shift from r²SCAN in VASP, lined up by the atoms' potentials in each slab's middle, and followed to the interface along any field there.", "check_against_measurements": {"summary": "The barriers were compared with published measurements on 249 pairs, whatever face was measured and with a pair's two barriers related by its measured gap, and were 0.45 eV off for electrons and 0.53 for holes (root mean square), with the largest misses on wide gaps. Their differences between two substrates under one metal beat predicting none, though for electrons only narrowly without the gaps of over 5 eV, but those between two metals on one substrate didn't: they were 0.44 eV off against 0.38, though 70% of those measured at 0.2 eV or more had the right sign. The works were compared with those of 62 pairs, mostly from liquid drops on ceramics or glass and then raised by 28% (the median by which the solid metals' calculated surface energies exceed their liquids' measured surface tensions), and were 0.76 J/m² too high on average, most of all on nitrides, SiC and diamond, and their differences were worse than predicting none (1.04 against 0.54 J/m²). The dipole is unchecked. Where two metals' barriers were calculated to differ by 0.65 eV or more, the measured difference was typically a third of that, so a ranking of metals is the calculation's, and may not hold in real contacts. The 25 electron barriers that were calculated at 0.6 eV or less, with 1.5 eV or more for holes, were 0.5 eV too low on average. About a fifth of the library was added after this comparison: most of its magnets, ordered alloys and semimetals, every crystal of over 24 atoms, and those with Pr, Nd or a noble gas. Eleven electron barriers with those metals, seven of them Cr's, were then 0.77 eV off, or 0.43 without Cr on BN, which was 2.2 eV too low. Three more were stopped unfinished.", "properties": {"electron barrier": {"bar": "missed, with an error in a change of substrate of 0.63 eV, against a bar of 0.40 and 1.31 for predicting no change", "least_change_taken_as_resolved": "0.65 eV"}, "hole barrier": {"bar": "missed, with an error in a change of substrate of 0.80 eV, against a bar of 0.40 and 1.71 for predicting no change", "least_change_taken_as_resolved": "0.8 eV"}}, "failed": {"a barrier's change between two metals on one substrate": "an error of 0.44 eV, against a bar of 0.40 and 0.38 for predicting no change", "work of separation": "an error in a change of 1.04 J/m², against a bar of 0.45 and 0.54 for predicting no change"}}, "known_limit": "Against measurements of liquid metals on crystals with a gap, this method's works of separation did worse than predicting no change. They are those of ideal, clean faces, and can be many times the measured ones, above all on diamond, SiC and nitrides.", "warnings": ["Under this face, HfZrO₄'s ordered cell has planes with unlike shares of Hf and Zr, where a random alloy's are alike. So its bare levels and the values belong to this ordering and ending, and needn't be the alloy's.", "HfZrO₄ is a small ordered cell, which stands for a crystal whose mixed atoms are usually disordered. Its gap and band edges may differ from a random one's by a few tenths of an eV.", "Nothing tests how far the two crystals would react in time, or whether this interface could be grown. Other faces, endings or oxygen contents can give very different values."], "caution": "Some of these results are doubtful; see the notes after them.", "substrate": {"formula": "HfZrO4", "space_group": "P2_1", "lattice_lengths_A": [5.039, 5.06, 5.247], "face": "(001)", "cells_in_the_ending": 1, "outer_planes_before_relaxing": "O, O at 0.5 Å, Hf at 1.0 Å, Hf at 1.4 Å (the cut goes through a plane of O₂, and leaves it partly filled, with O)", "on_the_relaxed_bare_face": "each element's outermost atom lies at a depth of 0.0 Å for O, 0.9 Å for Hf and 3.5 Å for Zr", "hse06_gap_eV": 5.72, "r2scan_rvv10_gap_without_spin_orbit_coupling_eV": 4.6, "spin_orbit_coupling_included": true, "bare_ionisation_energy_eV": 8.74, "bare_electron_affinity_eV": 3.02}, "film": {"formula": "YSb", "space_group": "Fm-3m", "lattice_lengths_A": [6.192, 6.192, 6.192], "face": "(100)", "cells_in_the_ending": 1, "outer_planes_before_relaxing": "YSb, YSb at 3.1 Å", "on_the_relaxed_bare_face": "each element's outermost atom lies at a depth of 0.0 Å for Sb and 0.2 Å for Y", "note": "The lattice lengths are the unstrained crystal's, and the bare levels the strained film's.", "bare_work_function_eV": 4.09}, "fit": "5 cells of YSb(100) on 4 of HfZrO₄(001), with [031] along [100], in 102.0 Å² and 232 atoms; the film is strained by +3.4% and +2.9% in the plane and −0.7% along its normal", "values": {"electron_barrier_eV": 1.11, "hole_barrier_eV": 4.61, "work_of_separation_J_per_m2": 1.09, "shortest_distance_across_A": 2.16, "interface_dipole_eV": -0.04}, "standard_errors": {"work_of_separation_J_per_m2": 0.02, "electron_barrier_eV": 0.12, "hole_barrier_eV": 0.12, "interface_dipole_eV": 0.13}, "definitions": {"electron_barrier_eV": "The substrate's conduction edge less the Fermi level.", "hole_barrier_eV": "The Fermi level less the substrate's valence edge.", "work_of_separation_J_per_m2": "The energy to part the interface into two relaxed slabs, with the film still strained.", "shortest_distance_across_A": "The shortest distance between an atom of the substrate and one of the film.", "interface_dipole_eV": "How far joining raises the film's levels against the substrate's, from where a common vacuum level puts them.", "standard_errors": "Rough allowances for tied endings, a field in a slab, charge in r²SCAN's bands or a semimetal's gap on the k-mesh. They aren't statistical, and leave out the method's own error."}, "search": ["the learned potential PET-MAD, with D3's dispersion, relaxed 32 placings of 2 pairs of endings, and has a work of separation of 1.23 J/m² for this one", "HfZrO₄ ends, before relaxing and in one cell of its face, in O, O at 0.5 Å, Hf at 1.0 Å, Hf at 1.4 Å (the cut goes through a plane of O₂, and leaves it partly filled, with O)", "YSb ends, before relaxing and in one cell of its face, in YSb, YSb at 3.1 Å", "HfZrO₄'s indices are on its ordered cell's axes, and its (001) is the (100) face of its parent ferroelectric hafnia"], "other_endings": ["in the same DFT with HfZrO₄ ending in O, O at 0.5 Å, Zr at 1.1 Å, Zr at 1.4 Å (the cut goes through a plane of O₂, and leaves it partly filled, with O), which ranks 0.03 J/m² behind: electron barrier 1.20 eV, hole barrier 4.52 eV, dipole +0.09 eV and work of separation 1.05 J/m², with a bare ionisation energy of 8.51 eV for HfZrO₄ and Y–O nearest across (its joined cell's furthest atom, of O, moved 2.35 Å; less sure, for a rearranged joined cell)", "another pair of endings ties with the first, in this ranking or in the potential's alone, so its values could have come first"], "bonding": "shortest distance across 2.16 Å (Y–O, the film's atom first); contacts within 1.17 times their covalent radii and 0.7 Å of both atoms' shortest: Y–O 5.9 per nm² at 2.16–2.42 Å, Sb–Hf 3.9 per nm² at 2.97–3.59 Å", "structure": {"cell_A": [[10.079, 0.0, 0.0], [0.0, 10.121, 0.0], [0.0, 0.0, 46.08]], "symbols": "O O Zr Zr O O O O Hf Hf O O O O Zr Zr O O O O Hf Hf O O O O Zr Zr O O O O Hf Hf O O O O Zr Zr O O O O Hf Hf O O O O Zr Zr O O O O Hf Hf O O O O Zr Zr O O O O Hf Hf O O O O Zr Zr O O O O Hf Hf O O O O Zr Zr O O O O Hf Hf O O O O Zr Zr O O O O Hf Hf O O O O Zr Zr O O O O Hf Hf O O O O Zr Zr O O O O Hf Hf O O O O Zr Zr O O O O Hf Hf O O O O Zr Zr O O O O Hf Hf O O O O Zr Zr O O O O Hf Hf O O O O Zr Zr O O O O Hf Hf O O O O Zr Zr O O O O Hf Hf O O Y Sb Y Sb Y Sb Y Sb Y Sb Y Sb Y Sb Y Sb Y Sb Y Sb Y Sb Y Sb Y Sb Y Sb Y Sb Y Sb Y Sb Y Sb Y Sb Y Sb", "substrate_atoms": 192, "positions_from_the_learned_potential_A": [[10.05, 1.25, 7.07], [2.55, 3.94, 7.24], [3.82, 2.53, 8.02], [1.22, 5.11, 8.17], [2.29, 1.61, 8.88], [4.96, 3.79, 9.15], [4.92, 1.27, 9.67], [2.31, 4.19, 9.99], [1.2, 2.53, 10.6], [3.86, 5.08, 10.92], [2.83, 1.75, 11.5], [0.19, 3.79, 11.9], [0.18, 1.27, 12.22], [2.89, 4.36, 12.71], [3.86, 2.51, 13.24], [1.18, 5.04, 13.57], [2.14, 1.83, 14.1], [4.84, 3.78, 14.64], [4.83, 1.25, 14.81], [2.17, 4.34, 15.34], [1.16, 2.52, 15.86], [3.87, 5.05, 16.19], [2.86, 1.8, 16.72], [0.2, 3.78, 17.24], [0.19, 1.25, 17.41], [2.9, 4.36, 17.95], [3.86, 2.51, 18.48], [1.18, 5.04, 18.82], [2.14, 1.83, 19.35], [4.84, 3.78, 19.89], [4.83, 1.25, 20.06], [2.17, 4.34, 20.58], [1.16, 2.52, 21.11], [3.87, 5.05, 21.44], [2.86, 1.8, 21.96], [0.2, 3.78, 22.5], [0.23, 1.23, 22.64], [2.83, 4.31, 23.17], [3.82, 2.56, 23.72], [1.17, 4.98, 24.11], [2.39, 1.43, 24.7], [4.96, 3.88, 25.01], [5.0, 1.32, 25.29], [2.44, 3.94, 25.71], [1.19, 2.44, 26.49], [3.87, 4.9, 26.7], [2.77, 1.49, 27.25], [0.44, 4.05, 27.59], [10.05, 6.31, 7.07], [2.55, 9.0, 7.24], [3.82, 7.59, 8.02], [1.22, 0.05, 8.17], [2.29, 6.67, 8.88], [4.96, 8.85, 9.15], [4.92, 6.33, 9.67], [2.31, 9.25, 9.99], [1.2, 7.59, 10.6], [3.86, 0.02, 10.92], [2.83, 6.81, 11.5], [0.19, 8.85, 11.9], [0.18, 6.33, 12.22], [2.89, 9.42, 12.71], [3.86, 7.57, 13.24], [1.18, 10.1, 13.57], [2.14, 6.89, 14.1], [4.84, 8.84, 14.64], [4.83, 6.31, 14.81], [2.17, 9.4, 15.34], [1.16, 7.58, 15.86], [3.87, 10.11, 16.19], [2.86, 6.87, 16.72], [0.2, 8.84, 17.24], [0.19, 6.31, 17.41], [2.9, 9.42, 17.95], [3.86, 7.57, 18.48], [1.18, 10.1, 18.82], [2.14, 6.89, 19.35], [4.84, 8.84, 19.89], [4.83, 6.31, 20.06], [2.17, 9.4, 20.58], [1.16, 7.58, 21.11], [3.87, 10.11, 21.44], [2.86, 6.87, 21.96], [0.16, 8.8, 22.53], [0.16, 6.29, 22.81], [2.83, 9.3, 23.19], [3.79, 7.56, 23.73], [1.1, 10.0, 24.04], [2.2, 6.71, 24.74], [4.87, 8.82, 24.99], [4.82, 6.34, 25.65], [2.13, 9.11, 25.78], [1.22, 7.47, 26.46], [3.66, 0.12, 26.24], [2.3, 6.05, 27.38], [0.04, 1.06, 27.64], [5.01, 1.25, 7.07], [7.59, 3.94, 7.24], [8.86, 2.53, 8.02], [6.26, 5.11, 8.17], [7.33, 1.61, 8.88], [10.0, 3.79, 9.15], [9.96, 1.27, 9.67], [7.35, 4.19, 9.99], [6.24, 2.53, 10.6], [8.9, 5.08, 10.92], [7.87, 1.75, 11.5], [5.23, 3.79, 11.9], [5.22, 1.27, 12.22], [7.93, 4.36, 12.71], [8.9, 2.51, 13.24], [6.21, 5.04, 13.57], [7.18, 1.83, 14.1], [9.88, 3.78, 14.64], [9.87, 1.25, 14.81], [7.21, 4.34, 15.34], [6.2, 2.52, 15.86], [8.91, 5.05, 16.19], [7.9, 1.8, 16.72], [5.24, 3.78, 17.24], [5.23, 1.25, 17.41], [7.93, 4.36, 17.95], [8.9, 2.51, 18.48], [6.22, 5.04, 18.82], [7.18, 1.83, 19.35], [9.88, 3.78, 19.89], [9.87, 1.25, 20.06], [7.21, 4.34, 20.58], [6.2, 2.52, 21.11], [8.91, 5.05, 21.44], [7.9, 1.8, 21.96], [5.23, 3.81, 22.47], [5.24, 1.27, 22.71], [7.91, 4.33, 23.23], [8.98, 2.53, 23.67], [6.27, 5.15, 24.04], [7.49, 1.57, 24.77], [9.92, 3.78, 25.14], [10.0, 1.32, 25.15], [7.32, 4.31, 25.86], [6.26, 2.65, 26.23], [8.87, 5.02, 26.85], [7.58, 1.81, 27.38], [5.02, 3.43, 27.61], [5.01, 6.31, 7.07], [7.59, 9.0, 7.24], [8.86, 7.59, 8.02], [6.26, 0.05, 8.17], [7.33, 6.67, 8.88], [10.0, 8.85, 9.15], [9.96, 6.33, 9.67], [7.35, 9.25, 9.99], [6.24, 7.59, 10.6], [8.9, 0.02, 10.92], [7.87, 6.81, 11.5], [5.23, 8.85, 11.9], [5.22, 6.33, 12.22], [7.93, 9.42, 12.71], [8.9, 7.57, 13.24], [6.21, 10.1, 13.57], [7.18, 6.89, 14.1], [9.88, 8.84, 14.64], [9.87, 6.31, 14.81], [7.21, 9.4, 15.34], [6.2, 7.58, 15.86], [8.91, 10.11, 16.19], [7.9, 6.87, 16.72], [5.24, 8.84, 17.24], [5.23, 6.31, 17.41], [7.93, 9.42, 17.95], [8.9, 7.57, 18.48], [6.22, 10.1, 18.82], [7.18, 6.89, 19.35], [9.88, 8.84, 19.89], [9.87, 6.31, 20.06], [7.21, 9.4, 20.58], [6.2, 7.58, 21.11], [8.91, 10.11, 21.44], [7.9, 6.87, 21.96], [5.23, 8.85, 22.47], [5.2, 6.34, 22.75], [7.93, 9.37, 23.24], [8.86, 7.57, 23.82], [6.2, 10.06, 24.0], [7.16, 6.92, 24.74], [9.81, 8.85, 25.25], [9.85, 6.3, 25.61], [7.09, 9.35, 25.98], [6.07, 7.74, 26.56], [8.64, 0.45, 26.38], [7.61, 6.7, 27.47], [4.5, 8.95, 27.54], [0.61, 8.11, 38.79], [1.62, 5.07, 39.01], [1.63, 5.07, 35.89], [0.62, 8.11, 35.82], [0.64, 8.09, 32.66], [1.61, 5.11, 32.74], [1.46, 5.08, 29.35], [0.61, 8.17, 29.37], [2.63, 2.04, 38.79], [3.64, 9.12, 39.01], [3.64, 9.12, 35.89], [2.63, 2.04, 35.82], [2.62, 2.04, 32.88], [3.64, 9.1, 32.81], [3.85, 9.12, 29.66], [2.55, 2.21, 29.96], [6.66, 0.01, 38.79], [7.67, 7.1, 39.01], [7.67, 7.1, 35.89], [6.66, 0.01, 35.82], [6.69, 10.11, 32.77], [7.69, 7.11, 32.84], [7.68, 7.07, 29.69], [6.77, 10.06, 29.76], [8.68, 4.06, 38.79], [9.69, 1.02, 39.01], [9.69, 1.02, 35.89], [8.68, 4.06, 35.82], [8.68, 4.11, 32.78], [9.69, 1.01, 32.86], [9.68, 1.17, 29.73], [8.45, 4.13, 29.78], [4.64, 6.08, 38.79], [5.66, 3.05, 39.01], [5.66, 3.05, 35.89], [4.65, 6.08, 35.82], [4.63, 6.08, 32.7], [5.65, 3.06, 32.87], [5.49, 3.05, 29.76], [4.65, 6.11, 29.59]], "relaxed_positions_A": [[10.05, 1.25, 7.07], [2.55, 3.94, 7.24], [3.82, 2.53, 8.02], [1.22, 5.11, 8.17], [2.29, 1.61, 8.88], [4.96, 3.79, 9.15], [4.92, 1.27, 9.67], [2.31, 4.19, 9.99], [1.2, 2.53, 10.6], [3.86, 5.08, 10.92], [2.83, 1.75, 11.5], [0.19, 3.79, 11.9], [0.18, 1.27, 12.22], [2.89, 4.36, 12.71], [3.86, 2.51, 13.24], [1.18, 5.04, 13.57], [2.14, 1.83, 14.1], [4.84, 3.78, 14.64], [4.83, 1.25, 14.81], [2.17, 4.34, 15.34], [1.16, 2.52, 15.86], [3.87, 5.05, 16.19], [2.86, 1.8, 16.72], [0.2, 3.78, 17.24], [0.19, 1.25, 17.41], [2.9, 4.36, 17.95], [3.86, 2.51, 18.48], [1.18, 5.04, 18.82], [2.14, 1.83, 19.35], [4.84, 3.78, 19.89], [4.83, 1.25, 20.06], [2.17, 4.34, 20.58], [1.16, 2.52, 21.11], [3.87, 5.05, 21.44], [2.86, 1.8, 21.96], [0.2, 3.78, 22.45], [0.23, 1.23, 22.63], [2.84, 4.32, 23.14], [3.84, 2.59, 23.75], [1.19, 4.99, 24.13], [2.45, 1.39, 24.62], [5.0, 3.91, 24.98], [5.02, 1.35, 25.3], [2.48, 3.94, 25.66], [1.13, 2.54, 26.55], [3.89, 4.92, 26.72], [2.75, 1.56, 27.19], [0.41, 4.16, 27.56], [10.05, 6.31, 7.07], [2.55, 9.0, 7.24], [3.82, 7.59, 8.02], [1.22, 0.05, 8.17], [2.29, 6.67, 8.88], [4.96, 8.85, 9.15], [4.92, 6.33, 9.67], [2.31, 9.25, 9.99], [1.2, 7.59, 10.6], [3.86, 0.02, 10.92], [2.83, 6.81, 11.5], [0.19, 8.85, 11.9], [0.18, 6.33, 12.22], [2.89, 9.42, 12.71], [3.86, 7.57, 13.24], [1.18, 10.1, 13.57], [2.14, 6.89, 14.1], [4.84, 8.84, 14.64], [4.83, 6.31, 14.81], [2.17, 9.4, 15.34], [1.16, 7.58, 15.86], [3.87, 10.11, 16.19], [2.86, 6.87, 16.72], [0.2, 8.84, 17.24], [0.19, 6.31, 17.41], [2.9, 9.42, 17.95], [3.86, 7.57, 18.48], [1.18, 10.1, 18.82], [2.14, 6.89, 19.35], [4.84, 8.84, 19.89], [4.83, 6.31, 20.06], [2.17, 9.4, 20.58], [1.16, 7.58, 21.11], [3.87, 10.11, 21.44], [2.86, 6.87, 21.96], [0.17, 8.81, 22.49], [0.17, 6.29, 22.78], [2.84, 9.3, 23.14], [3.8, 7.58, 23.75], [1.12, 10.01, 24.05], [2.22, 6.71, 24.7], [4.87, 8.86, 24.98], [4.85, 6.36, 25.67], [2.15, 9.1, 25.73], [1.23, 7.48, 26.46], [3.64, 0.18, 26.23], [2.31, 6.06, 27.33], [0.03, 1.16, 27.67], [5.01, 1.25, 7.07], [7.59, 3.94, 7.24], [8.86, 2.53, 8.02], [6.26, 5.11, 8.17], [7.33, 1.61, 8.88], [10.0, 3.79, 9.15], [9.96, 1.27, 9.67], [7.35, 4.19, 9.99], [6.24, 2.53, 10.6], [8.9, 5.08, 10.92], [7.87, 1.75, 11.5], [5.23, 3.79, 11.9], [5.22, 1.27, 12.22], [7.93, 4.36, 12.71], [8.9, 2.51, 13.24], [6.21, 5.04, 13.57], [7.18, 1.83, 14.1], [9.88, 3.78, 14.64], [9.87, 1.25, 14.81], [7.21, 4.34, 15.34], [6.2, 2.52, 15.86], [8.91, 5.05, 16.19], [7.9, 1.8, 16.72], [5.24, 3.78, 17.24], [5.23, 1.25, 17.41], [7.93, 4.36, 17.95], [8.9, 2.51, 18.48], [6.22, 5.04, 18.82], [7.18, 1.83, 19.35], [9.88, 3.78, 19.89], [9.87, 1.25, 20.06], [7.21, 4.34, 20.58], [6.2, 2.52, 21.11], [8.91, 5.05, 21.44], [7.9, 1.8, 21.96], [5.24, 3.81, 22.43], [5.24, 1.27, 22.71], [7.92, 4.34, 23.21], [9.0, 2.53, 23.69], [6.31, 5.19, 24.07], [7.49, 1.59, 24.74], [9.99, 3.74, 25.07], [10.02, 1.3, 25.17], [7.37, 4.36, 25.86], [6.29, 2.68, 26.25], [8.79, 5.17, 26.95], [7.61, 1.82, 27.35], [5.07, 3.47, 27.6], [5.01, 6.31, 7.07], [7.59, 9.0, 7.24], [8.86, 7.59, 8.02], [6.26, 0.05, 8.17], [7.33, 6.67, 8.88], [10.0, 8.85, 9.15], [9.96, 6.33, 9.67], [7.35, 9.25, 9.99], [6.24, 7.59, 10.6], [8.9, 0.02, 10.92], [7.87, 6.81, 11.5], [5.23, 8.85, 11.9], [5.22, 6.33, 12.22], [7.93, 9.42, 12.71], [8.9, 7.57, 13.24], [6.21, 10.1, 13.57], [7.18, 6.89, 14.1], [9.88, 8.84, 14.64], [9.87, 6.31, 14.81], [7.21, 9.4, 15.34], [6.2, 7.58, 15.86], [8.91, 10.11, 16.19], [7.9, 6.87, 16.72], [5.24, 8.84, 17.24], [5.23, 6.31, 17.41], [7.93, 9.42, 17.95], [8.9, 7.57, 18.48], [6.22, 10.1, 18.82], [7.18, 6.89, 19.35], [9.88, 8.84, 19.89], [9.87, 6.31, 20.06], [7.21, 9.4, 20.58], [6.2, 7.58, 21.11], [8.91, 10.11, 21.44], [7.9, 6.87, 21.96], [5.25, 8.86, 22.45], [5.2, 6.34, 22.74], [7.95, 9.39, 23.22], [8.88, 7.57, 23.83], [6.23, 10.08, 24.03], [7.18, 6.96, 24.7], [9.82, 8.85, 25.22], [9.86, 6.3, 25.59], [7.09, 9.37, 25.98], [5.99, 7.82, 26.64], [8.68, 0.44, 26.45], [7.57, 6.77, 27.48], [4.46, 9.02, 27.54], [0.57, 8.21, 38.81], [1.58, 5.17, 39.03], [1.59, 5.17, 35.91], [0.58, 8.21, 35.84], [0.59, 8.19, 32.75], [1.57, 5.23, 32.72], [1.46, 5.13, 29.4], [0.56, 8.24, 29.25], [2.59, 2.14, 38.81], [3.6, 9.22, 39.03], [3.6, 9.22, 35.91], [2.59, 2.14, 35.84], [2.57, 2.17, 32.86], [3.59, 9.2, 32.78], [3.78, 9.23, 29.68], [2.53, 2.24, 29.91], [6.62, 0.11, 38.81], [7.63, 7.2, 39.03], [7.63, 7.2, 35.91], [6.62, 0.11, 35.84], [6.64, 10.21, 32.79], [7.65, 7.2, 32.82], [7.65, 7.17, 29.74], [6.72, 10.15, 29.71], [8.64, 4.16, 38.81], [9.65, 1.13, 39.03], [9.65, 1.13, 35.91], [8.64, 4.16, 35.84], [8.64, 4.2, 32.8], [9.65, 1.11, 32.85], [9.63, 1.24, 29.78], [8.41, 4.2, 29.78], [4.6, 6.19, 38.81], [5.61, 3.15, 39.03], [5.62, 3.15, 35.91], [4.61, 6.19, 35.84], [4.58, 6.18, 32.74], [5.62, 3.15, 32.86], [5.44, 3.15, 29.79], [4.63, 6.21, 29.54]], "largest_force_eV_per_A": 0.036}, "notes_on_the_results": {"warnings": ["HfZrO₄'s bare levels, and so the dipole, are those of its partly filled plane, and may be far from a real surface's. So may the line-up, where the crystals hardly bond.", "YSb has few states at its Fermi level, which its faces, strain or doping can therefore move, and it's calculated without spin–orbit coupling. On this k-mesh its slab shows a gap of 0.22 eV, within which that level is unsure, and the standard errors allow half of it.", "The joined cell has rearranged, moving an atom of O in HfZrO₄ by 2.5 Å, and another search could end elsewhere."]}, "run_times": ["structure search with the learned potential PET-MAD and D3 (232 atoms): 589 s on 16 vCPUs (AMD EPYC).", "r²SCAN+rVV10 potentials and edges of a bulk crystal in our DFT code (12 atoms): 9 s on 16 vCPUs (AMD EPYC).", "HSE06 band edges of a bulk crystal in our DFT code (12 atoms): 15 s on 16 vCPUs (Intel Xeon).", "r²SCAN+rVV10 relaxation of a slab in our DFT code, 5 runs (40 to 232 atoms): 53 to 2,523 s each on 16 vCPUs (Intel Xeon).", "r²SCAN+rVV10 single point of a slab in our DFT code, 2 runs (232 atoms): 322 to 679 s each on 60 vCPUs (AMD EPYC, Intel Xeon).", "r²SCAN+rVV10 single point of a slab in our DFT code, 3 runs (40 to 192 atoms): 46 to 549 s each on 16 vCPUs (Intel Xeon)."]}